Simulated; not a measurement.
{"material": "R-3m KErS₂(0001) on R3m InSe(0001)", "family": "junctions of semiconductors and insulators", "design": {"substrate": "InSe R3m", "film": "KErS2", "fit": 1}, "method": "One abrupt interface between two stoichiometric slabs in vacuum, at 0 K, with the film strained to the substrate. Indices are on the axes of each space group's standard setting. Each crystal was relaxed beforehand in r²SCAN+rVV10 in VASP. The learned potential PET-MAD ranked its faces and endings, and with D3 chose the arrangement, and but for magnetic metals and some other magnets set the film's thinning and inner displacements and each slab's far face, which DFT holds as they are. r²SCAN+rVV10 in our DFT code (PAW, 480 eV, dipole correction) relaxed up to 6 Å on each side of the interface, and the same atoms of each slab alone, for up to three pairs of endings. The values are those of the pair with the highest work of separation less the cost of its two cuts, which is the potential's less what the bare slabs gain in DFT. Band edges are those of the unstrained bulk crystals in HSE06, plus any spin–orbit shift from r²SCAN in VASP, lined up by the atoms' potentials in each slab's middle, and followed to the interface along any field there.", "check_against_measurements": {"summary": "The valence offsets were compared with published measurements on 103 pairs, whatever face was measured, and the conduction offsets on 40, many of them derived from measured gaps. They were 0.91 and 0.93 eV off (root mean square). Half of the valence offsets were within 0.38 eV, but 19 missed by over 1 eV, and the worst by 3.9 eV. Sorted afterwards, those with a face that is said to be made neutral by a partly filled plane, or with a warning of a field, did no better than predicting no change, and those with a gap of over 6 eV were about 1.2 eV off. The work and the dipole are unchecked. About a fifth of the library was added after this comparison: most of its magnets, ordered alloys and semimetals, every crystal of over 24 atoms, and those with Pr, Nd or a noble gas.", "properties": {"valence offset": {"bar": "missed, with a mean error in a change of 0.92 eV, against a bar of 0.35 and 1.76 for predicting no change", "least_change_taken_as_resolved": "0.95 eV"}, "conduction offset": {"bar": "missed, with a mean error in a change of 0.70 eV, against a bar of 0.35 and 1.42 for predicting no change", "least_change_taken_as_resolved": "0.95 eV"}}}, "known_limit": "Where our DFT code holds a lanthanide's 4f shell in the core, it uses pslibrary's PAW files with an added f projector. That projector was set by agreement with VASP, so a repeat in VASP isn't wholly independent. Our DFT code often warns that a k-mesh, which is shifted off Γ, lacks the crystal's symmetry. For 107 bulk crystals with that warning, the HSE06 gaps were within 0.1 eV of VASP's. Its effect on the slabs is untested.", "warnings": ["The 4f electrons of Er are held in the core, as for a trivalent atom, by pslibrary's PAW files with an added f projector that was set by agreement with VASP.", "Nothing tests how far the two crystals would react in time, or whether this interface could be grown. Other faces, endings or oxygen contents can give very different values."], "caution": "Some of these results are doubtful; see the notes after them.", "substrate": {"formula": "InSe", "space_group": "R3m", "lattice_lengths_A": [4.022, 4.022, 25.297], "face": "(0001)", "cells_in_the_ending": 1, "outer_planes_before_relaxing": "Se, In at 1.3 Å", "on_the_relaxed_bare_face": "each element's outermost atom lies at a depth of 0.0 Å for Se and 1.3 Å for In", "hse06_gap_eV": 1.12, "r2scan_rvv10_gap_without_spin_orbit_coupling_eV": 0.8, "spin_orbit_coupling_included": true, "bare_ionisation_energy_eV": 5.68, "bare_electron_affinity_eV": 4.55}, "film": {"formula": "KErS2", "space_group": "R-3m", "lattice_lengths_A": [3.98, 3.98, 21.797], "face": "(0001)", "cells_in_the_ending": 2, "outer_planes_before_relaxing": "K, S₂ at 2.2 Å", "on_the_relaxed_bare_face": "each element's outermost atom lies at a depth of 0.0 Å for K, 1.8 Å for S and 3.3 Å for Er", "note": "The lattice lengths are the unstrained crystal's, and the bare levels the strained film's.", "hse06_gap_eV": 3.2, "r2scan_rvv10_gap_without_spin_orbit_coupling_eV": 2.67, "spin_orbit_coupling_included": true, "bare_ionisation_energy_eV": 2.38, "bare_electron_affinity_eV": -0.82}, "fit": "2 cells of KErS₂(0001) on 2 of InSe(0001), with [11-20] along [1-210], in 28.0 Å² and 48 atoms; the film is strained by +1.1% and +1.1% in the plane and −0.7% along its normal", "values": {"valence_offset_eV": 1.31, "conduction_offset_eV": 3.38, "work_of_separation_J_per_m2": 0.24, "shortest_distance_across_A": 3.52, "interface_dipole_eV": -1.99, "alignment": "a broken gap (type III), with the lower conduction edge in InSe and the higher valence edge in KErS₂"}, "standard_errors": {"valence_offset_eV": 0.2, "conduction_offset_eV": 0.2, "interface_dipole_eV": 0.2}, "definitions": {"valence_offset_eV": "The film's valence edge less the substrate's.", "conduction_offset_eV": "The film's conduction edge less the substrate's.", "work_of_separation_J_per_m2": "The energy to part the interface into two relaxed slabs, with the film still strained.", "shortest_distance_across_A": "The shortest distance between an atom of the substrate and one of the film.", "interface_dipole_eV": "How far joining raises the film's levels against the substrate's, from where a common vacuum level puts them.", "standard_errors": "Rough allowances for tied endings, a field in a slab, charge in r²SCAN's bands or a semimetal's gap on the k-mesh. They aren't statistical, and leave out the method's own error."}, "search": ["the learned potential PET-MAD, with D3's dispersion, relaxed 32 placings, and has a work of separation of 0.49 J/m² for this one", "InSe ends, before relaxing and in one cell of its face, in Se, In at 1.3 Å", "KErS₂(0001) is made neutral by a partly filled outer plane, and ends, before relaxing and in 2 cells of its face, in K, S₂ at 2.2 Å", "the potential has no spin, and was given Y in place of Er"], "other_endings": [], "bonding": "shortest distance across 3.52 Å (K–Se, the film's atom first); contacts within 1.17 times their covalent radii and 0.7 Å of both atoms' shortest: K–Se 10.7 per nm² at 3.52–3.55 Å", "structure": {"cell_A": [[4.022, 0.0, 0.0], [0.0, 6.966, 0.0], [0.0, 0.0, 60.48]], "symbols": "Se In In Se Se In In Se Se In In Se Se In In Se Se In In Se Se In In Se K S S Er Er S S K K S S Er Er S S K K S S Er Er S S K", "substrate_atoms": 24, "positions_from_the_learned_potential_A": [[2.02, 3.49, 7.26], [0.0, 2.33, 8.54], [4.02, 2.32, 11.33], [4.02, 0.0, 12.6], [4.02, 2.32, 15.71], [2.01, 1.16, 16.98], [2.01, 1.16, 19.77], [4.02, 2.32, 21.04], [2.01, 1.16, 24.14], [4.02, 6.96, 25.39], [2.02, 3.51, 28.19], [2.02, 1.16, 29.48], [0.0, 0.01, 7.26], [2.02, 5.81, 8.54], [2.01, 5.81, 11.33], [2.01, 3.48, 12.6], [2.01, 5.81, 15.71], [0.0, 4.64, 16.98], [4.02, 4.64, 19.77], [2.01, 5.81, 21.04], [4.02, 4.64, 24.14], [2.01, 3.49, 25.4], [0.01, 6.94, 28.2], [0.01, 4.64, 29.52], [0.01, 2.32, 53.22], [0.01, 4.61, 51.34], [2.02, 1.14, 51.37], [0.01, 6.92, 49.89], [2.02, 3.47, 49.85], [0.01, 2.27, 48.38], [2.02, 5.79, 48.38], [2.02, 1.13, 46.25], [0.01, 4.61, 46.25], [2.02, 3.45, 44.09], [0.01, 6.93, 44.09], [2.02, 5.77, 42.64], [0.01, 2.29, 42.64], [2.02, 1.13, 41.19], [0.01, 4.61, 41.19], [0.01, 6.93, 39.04], [2.02, 3.45, 39.04], [0.01, 2.31, 36.97], [2.02, 5.76, 36.97], [0.01, 4.63, 35.41], [2.02, 1.11, 35.46], [0.01, 6.95, 34.01], [2.02, 3.44, 33.98], [0.02, 2.28, 32.02]], "relaxed_positions_A": [[2.02, 3.49, 7.26], [0.0, 2.33, 8.54], [4.02, 2.32, 11.33], [4.02, 0.0, 12.6], [4.02, 2.32, 15.71], [2.01, 1.16, 16.98], [2.01, 1.16, 19.77], [4.02, 2.32, 21.04], [2.01, 1.16, 24.14], [4.02, 6.96, 25.4], [2.01, 3.52, 28.19], [2.02, 1.17, 29.45], [0.0, 0.01, 7.26], [2.02, 5.81, 8.54], [2.01, 5.81, 11.33], [2.01, 3.48, 12.6], [2.01, 5.81, 15.71], [0.0, 4.64, 16.98], [4.02, 4.64, 19.77], [2.01, 5.81, 21.04], [4.02, 4.64, 24.14], [2.01, 3.49, 25.4], [0.01, 6.95, 28.19], [0.0, 4.65, 29.49], [0.01, 2.31, 53.21], [0.01, 4.6, 51.33], [2.02, 1.13, 51.37], [0.01, 6.91, 49.89], [2.02, 3.47, 49.85], [0.01, 2.27, 48.38], [2.02, 5.78, 48.38], [2.02, 1.12, 46.25], [0.01, 4.61, 46.25], [2.02, 3.44, 44.09], [0.01, 6.93, 44.09], [2.02, 5.77, 42.64], [0.01, 2.28, 42.64], [2.02, 1.12, 41.19], [0.01, 4.61, 41.19], [0.01, 6.93, 39.03], [2.02, 3.44, 39.03], [0.01, 2.3, 36.89], [2.02, 5.75, 36.89], [0.01, 4.63, 35.41], [2.02, 1.1, 35.45], [0.01, 6.93, 34.0], [2.02, 3.44, 33.98], [0.01, 2.27, 32.12]], "largest_force_eV_per_A": 0.009}, "notes_on_the_results": {"warnings": ["The slab of InSe carries a field, by which its levels are put 0.13 eV lower at the interface than in its middle. The values are less sure for that.", "KErS₂'s bare levels, and so the dipole, are those of its partly filled plane, and may be far from a real surface's. So may the line-up, where the crystals hardly bond.", "In r²SCAN's narrower gaps the two crystals' bands overlap, so charge that passes between them may make the offsets too small."]}, "run_times": ["structure search with the learned potential PET-MAD and D3 (48 atoms): 124 s on 16 vCPUs (AMD EPYC).", "r²SCAN+rVV10 potentials and edges of a bulk crystal in our DFT code, 2 runs (4 atoms): 4 to 8 s each on 16 vCPUs (AMD EPYC, Intel Xeon).", "HSE06 band edges of a bulk crystal in our DFT code (4 atoms): 13 s on 16 vCPUs (AMD EPYC).", "HSE06 band edges of a bulk crystal in our DFT code (4 atoms): 20 s on 16 vCPUs (AMD EPYC).", "r²SCAN+rVV10 relaxation of a slab in our DFT code, 3 runs (24 to 48 atoms): 13 to 214 s each on 16 vCPUs (AMD EPYC, Intel Xeon).", "r²SCAN+rVV10 single point of a slab in our DFT code, 3 runs (24 to 48 atoms): 18 to 111 s each on 16 vCPUs (AMD EPYC, Intel Xeon)."]}